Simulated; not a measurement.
{"formula": "GdBiO4", "space_group": "P2_1/c", "property": "Bader charges", "method": {"name": "r²SCAN, with Bader's analysis of the density", "program": "our DFT code", "known_error": "In our tests on over 100 crystals, our DFT code's and VASP's mean charges of an element differed by 0.01 e in the median, and by about 0.3 e at most, in perchlorates, where our DFT code's match a calculation with all the electrons."}, "notes": ["Sites are numbered by element in the order of the structure's list, and are given only where an element's atoms differ by 0.05 e or more.", "A Bader charge is not an oxidation state: in a salt it's usually smaller, and in an alloy it also counts how the atoms share the space.", "Our own script averages the atoms' charges, and gives any maximum of the density on a bond between two like atoms of a non-metal or metalloid to those atoms.", "The values leave out spin–orbit coupling.", "The remaining notes are on the crystal's structure and ground state.", "The gap in r²SCAN is typically 20 to 30% too narrow, by our tests.", "r²SCAN can choose the wrong magnetic order, or give one to a crystal that really has none."], "caution": "The crystal's structure or ground state is in some doubt; see the notes after the results.", "structure": {"cell": {"a": 7.776, "b": 5.505, "c": 7.778, "beta": 96.8}, "sites": [["Gd", "4e", 0.1356, 0.2311, 0.3881], ["Bi", "4e", 0.3392, 0.7276, 0.182], ["O", "4e", 0.1109, 0.5083, 0.1664], ["O", "4e", 0.1625, 0.0006, 0.115], ["O", "4e", 0.3301, 0.6007, 0.9272], ["O", "4e", 0.4214, 0.0987, 0.8188]], "relaxed_in": "r²SCAN", "starting_structure": "a guess, made by putting other elements into another crystal's structure, and relaxing or resizing it with learned potentials"}, "values": {"mean_charges_e": {"Gd": 2.22, "Bi": 2.62, "O": -1.21}, "charges_of_unlike_sites_e": {"O1": -1.27, "O2": -1.25, "O3": -1.18, "O4": -1.13}, "mean_basin_volumes_Å3": {"Gd": 14.4, "Bi": 12.8, "O": 13.9}}, "ground_state": {"method": "r²SCAN", "program": "our DFT code", "energy_above_hull_meV_per_atom": 0, "magnetic_order": "antiferromagnetic", "kind_of_order_is_decided_in_this_method": false}, "notes_on_the_results": {"notes": ["The remaining notes are on the crystal's structure and ground state.", "An estimate puts this formula's other structure higher. It rests on a stored DFT result in our DFT code's r²SCAN+rVV10, shifted by a fit to the scale of our DFT code's r²SCAN. Only the shift depends on a structure that a learned potential relaxed.", "The magnetic order is undecided, since the lowest states are too close to rank with confidence."]}, "run_times": {"this_property": ["Our DFT code, r²SCAN single point with Bader charges (24 atoms, 120 k-points, spin-polarised): 62 s on 16 vCPUs (AMD EPYC)."]}}